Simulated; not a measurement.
{"subject": "Diffusion of Cu in place of Ta, with one Ta vacancy, along the (0001) twin boundary of TaN (WC type)", "series": ["Vacancies, alone or with a guest, diffusing along the (0001) twin boundary of TaN (WC type), in which the moving element changes", "Diffusion of Cu in place of Ta, with one Ta vacancy, along grain boundaries of TaN (WC type), in which the boundary changes"], "method": "Plane-wave PAW r²SCAN, at a cutoff of 510 eV, with no spin–orbit coupling, zero-point energy, tunnelling or entropy. The periodic cell has 144 sites and one defect, 8.8 Å from its images. Its size is fixed, as are the atoms at its second boundary, 11.5 Å away. The perfect crystal's cell has 128 sites, and meshes that are about as dense. A learned potential proposed the defect's forms and the hops between them, some of several atoms at once, within about 4.5 Å of the boundary. An optimiser of ours then relaxed on r²SCAN's forces the forms that might be lowest, and the forms and saddles of the lowest routes, aiming at 0.03 eV/Å, on 6 k-points and with a Gaussian smearing of 0.25 eV. Those runs had no spin. Hops in which atoms pass from site to site in a ring round the cell were left out. Each relaxed hop was traced from end to end, in steps that move no atom by more than about 1 Å, so a short one may have no points but its ends and its top. No frequencies were calculated. Each energy is a single point on 39 k-points, with a search for lower electronic states, extrapolated from a smearing of 0.15 eV. There the program solves a few k-points and interpolates to the rest, and the search's trials take a coarser mesh. The other methods are such single points on r²SCAN's deciding structures, on 39 k-points, scaled to their own volume of TaN: PBEsol (480 eV, lengths × 0.9954) and RPBE (480 eV, lengths × 1.0098). Lengths, charges and moments are r²SCAN's. A route is a chain of hops that carries Cu on without end, at least partly along the named direction, and its migration barrier is its highest point over that defect's lowest form. A guest and its vacancy or extra atom travel together, within about half the cell's width, so routes on which they part are left out. Of the host's atoms only Ta was sent from site to site, so forms and routes with antisites weren't sought, though any that turned up count. They could raise or lower the barrier. Each migration barrier counts from the lowest state in its own cell, so where the boundary binds the mover it can have a higher one than the crystal and still carry more.", "known_errors": "In random cases without a gap, a second search, twice as hard and on another potential, changed the easiest direction's value by 0.03 eV on average (2% of the mean value), and by over 0.1 eV in 4 of 32, and the other direction's by 0.02 eV on average (1% of the mean value), and by over 0.1 eV in 3 of 32. In tests, mostly of metals' grain boundaries, a new search in a cell of about twice the area changed the easiest direction's value by 0.15 eV on average (8% of the mean value), and by over 0.1 eV in 7 of 12, and the other direction's by 0.13 eV on average (6% of the mean value), and by over 0.1 eV in 3 of 11. One ordered boundary or interface at 0 K isn't a real one, which is more disordered and has many routes.", "lab_check": "Too few measurements could be compared to pass or fail our migration barriers in conducting compounds. The mean error of r²SCAN was 1.56 eV for 3 loosely measured activation energies of guests in films of TiN (205% of their size, with all of ours too high). Such measurements disagree widely, and a film may have open gaps between its grains.", "clean_boundary": {"method": "r²SCAN", "crystal": "WC type", "disorientation_deg": 60.0, "energy_J_m2": 0.287, "excess_volume_A": -0.07, "roomiest_hole_radius_A": 1.84, "roomiest_hole_radius_in_the_bulk_A": 1.84, "repeat_in_coincidence_cells": 1, "found_by": "A search of 1,372 trials on interatomic potentials, ranked by the learned PET-MAD, varied the grains' slide, the boundary's number of atoms and its repeat, at the crystal's composition. r²SCAN relaxed the lowest candidates, and this is the lowest of those that ended soundly, or the simplest that ties with it."}, "doubts": ["Some of these results are doubtful; see the notes after them."], "in_the_perfect_crystal": [{"defect": "Cu in place of Ta, with one Ta vacancy", "searched": {"PET-MAD": {"starts": 41, "forms": 13, "paths": 93}, "r²SCAN": {"forms": 5, "paths": 3, "further_tops_looked_at": 2}}, "forms": [{"form": "A", "Cu": {"neighbours_A": {"N": [2.28, 2.28, 2.31, 2.31, 2.35, 2.35]}, "next_atom_beyond_those_A": 2.77, "Voronoi_volume_A3": 11.8, "from_the_nearest_Ta_site_A": 0.07, "Bader_charge_e": 0.52}, "emptiest_Ta_site_before_it_was_emptied": {"neighbours_A": {"N": [2.23, 2.23, 2.23, 2.23, 2.23, 2.23]}, "next_atom_beyond_those_A": 2.88, "Voronoi_volume_A3": 10.8}, "nearest_atom_to_that_site_now_A": 2.31, "Cu_to_that_A": 2.99, "over_the_lowest_form_eV": {"r²SCAN": 0.0}}], "main_hops": [{"hop": 1, "between_forms": ["A", "A"], "atoms_that_move_A": [["Cu", 3.04]], "Cu_at_the_top": {"neighbours_A": {"N": [1.89, 1.89]}, "next_atom_beyond_those_A": 2.5, "Voronoi_volume_A3": 13.1, "Bader_charge_e": 0.61, "moment_muB": 0.0}, "top_over_its_two_ends_eV": {"r²SCAN": [1.05, 1.05]}, "top_over_the_lowest_form_eV": {"r²SCAN": 1.05}}, {"hop": 2, "between_forms": ["A", "A"], "atoms_that_move_A": [["Ta", 2.62]], "Ta_at_the_top": {"neighbours_A": {"N": [1.94, 1.94]}, "next_atom_beyond_those_A": 2.5, "Voronoi_volume_A3": 12.5, "Bader_charge_e": 2.08, "moment_muB": 0.0}, "top_over_its_two_ends_eV": {"r²SCAN": [2.97, 2.97]}, "top_over_the_lowest_form_eV": {"r²SCAN": 2.97}}], "lowest_route_in_any_direction": {"hops_in_a_repeat": 5, "repeat_A": 2.93, "highest_hop": 2, "migration_barrier_eV": {"r²SCAN": 2.97, "PBEsol": 3.12, "RPBE": 2.89}}}], "at_the_boundary": [{"defect": "Cu in place of Ta, with one Ta vacancy", "searched": {"PET-MAD": {"starts": 49, "forms": 30, "paths": 163}, "r²SCAN": {"forms": 7, "paths": 2}}, "forms": [{"form": "A", "Cu": {"height_A": 1.57, "neighbours_A": {"N": [2.15, 2.22, 2.23, 2.3, 2.37, 2.38]}, "next_atom_beyond_those_A": 2.65, "Voronoi_volume_A3": 11.4, "from_the_nearest_Ta_site_A": 0.17, "Bader_charge_e": 0.6}, "emptiest_Ta_site_before_it_was_emptied": {"height_A": 1.41, "neighbours_A": {"N": [2.21, 2.21, 2.21, 2.22, 2.22, 2.22]}, "next_atom_beyond_those_A": 2.88, "Voronoi_volume_A3": 10.7}, "nearest_atom_to_that_site_now_A": 2.25, "Cu_to_that_A": 2.9, "over_the_lowest_form_eV": {"r²SCAN": 0.0}}, {"form": "B", "Cu": {"height_A": 1.45, "neighbours_A": {"N": [1.95, 1.96]}, "next_atom_beyond_those_A": 2.43, "Voronoi_volume_A3": 10.5, "from_the_nearest_Ta_site_A": 0.54, "Bader_charge_e": 0.39}, "emptiest_Ta_site_before_it_was_emptied": {"height_A": 1.41, "neighbours_A": {"N": [2.21, 2.21, 2.21, 2.22, 2.22, 2.22]}, "next_atom_beyond_those_A": 2.88, "Voronoi_volume_A3": 10.7}, "nearest_atom_to_that_site_now_A": 1.62, "Cu_to_that_A": 3.42, "host_atoms_well_off_their_sites": 1, "over_the_lowest_form_eV": {"r²SCAN": 1.92}}], "main_hops": [{"hop": 1, "between_forms": ["B", "A"], "atoms_that_move_A": [["Cu", 3.37], ["Ta", 1.61]], "Cu_at_the_top": {"height_A": 1.52, "neighbours_A": {"N": [2.03, 2.1, 2.21, 2.34, 2.54, 2.55], "Ta": [2.54]}, "next_atom_beyond_those_A": 2.67, "Voronoi_volume_A3": 10.7, "Bader_charge_e": 0.45}, "top_over_its_two_ends_eV": {"r²SCAN": [0.71, 2.63]}, "top_over_the_lowest_form_eV": {"r²SCAN": 2.63}}, {"hop": 2, "between_forms": ["A", "A"], "atoms_that_move_A": [["Ta", 2.64]], "Ta_at_the_top": {"height_A": 1.53, "neighbours_A": {"N": [1.94, 1.97]}, "next_atom_beyond_those_A": 2.3, "Voronoi_volume_A3": 12.0, "Bader_charge_e": 2.09, "moment_muB": 0.02}, "top_over_its_two_ends_eV": {"r²SCAN": [3.0, 3.0]}, "top_over_the_lowest_form_eV": {"r²SCAN": 3.0}}], "lowest_route_along_[11-20]": {"hops_in_a_repeat": 3, "repeat_A": {"[11-20]": 2.94, "[-1100]": 0.0}, "highest_hop": 2, "migration_barrier_eV": {"r²SCAN": 3.0, "PBEsol": 3.07, "RPBE": 2.84}}, "lowest_route_along_[-1100]": {"hops_in_a_repeat": 3, "repeat_A": {"[11-20]": 1.47, "[-1100]": 2.54}, "highest_hop": 2, "migration_barrier_eV": {"r²SCAN": 3.0, "PBEsol": 3.07, "RPBE": 2.84}}}], "result": {"in the perfect crystal": {"migration_barrier_eV": {"r²SCAN": 2.97, "PBEsol": 3.12, "RPBE": 2.89}}, "along [11-20]": {"migration_barrier_eV": {"r²SCAN": 3.0, "PBEsol": 3.07, "RPBE": 2.84}}, "along [-1100]": {"migration_barrier_eV": {"r²SCAN": 3.0, "PBEsol": 3.07, "RPBE": 2.84}}, "segregation_energy_eV_negative_if_bound": {"r²SCAN": -1.35, "PBEsol": -1.38, "RPBE": -1.35}, "easiest_top_over_the_lowest_state_in_the_perfect_crystal_eV": {"r²SCAN": 1.65, "PBEsol": 1.7, "RPBE": 1.49}, "easiest_direction_less_the_perfect_crystal_eV": {"r²SCAN": 0.03, "PBEsol": -0.05, "RPBE": -0.05}, "agreement": "In r²SCAN, PBEsol and RPBE the difference is within 0.05 eV of zero.", "with_the_segregation_energy_counted": {"about": "That difference plus the segregation energy is the change in the activation energy of the flux that this defect carries, while it's dilute and in equilibrium with the perfect crystal. A strongly bound one soon fills its sites, and then gains less. Another defect may carry more.", "easiest_direction_less_the_perfect_crystal_eV": {"r²SCAN": -1.33, "PBEsol": -1.42, "RPBE": -1.4}, "agreement": "The methods agree on the sign. In r²SCAN, PBEsol and RPBE that flux has a lower activation energy along the boundary. They span 0.09 eV, or 6% of the largest."}, "log10_rates": {"about": "The common logarithm of (kT/h) exp(−E/kT), per second, with that migration barrier as E. The prefactor is assumed, and entropies and correlation are left out, so it may be off by a few powers of ten. It's for a defect that is already there.", "at_100_C": {"easiest direction": {"r²SCAN": -27.6, "PBEsol": -28.6, "RPBE": -25.5, "spread": 3.1}, "perfect crystal": {"r²SCAN": -27.2, "PBEsol": -29.2, "RPBE": -26.1, "spread": 3.1}}, "at_400_C": {"easiest direction": {"r²SCAN": -9.3, "PBEsol": -9.8, "RPBE": -8.1, "spread": 1.7}, "perfect crystal": {"r²SCAN": -9.1, "PBEsol": -10.2, "RPBE": -8.5, "spread": 1.7}}}}, "structures": {"of": "Cu in place of Ta, with one Ta vacancy, at the boundary, relaxed in r²SCAN", "cell_A": [[8.8095, 0.0, 0.0], [-4.4048, 7.6293, 0.0], [0.0, 0.0, 22.9387]], "boundary_at_z_A": 11.47, "symbols": "N N N N N N N N N Ta Ta Ta Ta Ta Ta Ta Ta Ta Ta Ta Ta Ta Ta Ta Ta Ta Ta N N N N N N N N N N N N N N N N N N N N N N N N N N N N N N N N N N N N N N N N N N N N N N N N N N N N N N N N N N N N N N N Ta Ta Ta Ta Ta Ta Ta Ta Ta Ta Ta Ta Ta Ta Ta Ta Ta Ta Ta Ta Ta Ta Ta Ta Ta Ta Ta Ta Ta Ta Ta Ta Ta Ta Ta Ta Ta Ta Ta Ta Ta Ta Ta Ta Ta Ta Ta Ta Ta Ta Ta Ta Cu", "lowest_form_A": [[0.73, 1.27, 0.0], [-0.73, 3.82, 0.0], [-2.2, 6.36, 0.0], [3.67, 1.27, 0.0], [2.2, 3.82, 0.0], [0.73, 6.36, 0.0], [6.61, 1.27, 0.0], [5.14, 3.82, 0.0], [3.67, 6.36, 0.0], [-0.73, 2.12, 1.41], [2.2, 0.42, 21.53], [-2.2, 4.66, 1.41], [0.73, 2.97, 21.53], [-3.67, 7.2, 1.41], [-0.73, 5.51, 21.53], [2.2, 2.12, 1.41], [5.14, 0.42, 21.53], [0.73, 4.66, 1.41], [3.67, 2.97, 21.53], [-0.73, 7.2, 1.41], [2.2, 5.51, 21.53], [5.14, 2.12, 1.41], [8.07, 0.42, 21.53], [3.67, 4.66, 1.41], [6.61, 2.97, 21.53], [2.2, 7.2, 1.41], [5.14, 5.51, 21.53], [0.73, 1.27, 2.86], [0.73, 1.28, 5.75], [0.81, 1.23, 8.59], [0.78, 1.24, 11.48], [0.72, 1.26, 14.3], [0.73, 1.27, 17.18], [0.73, 1.27, 20.08], [-0.74, 3.82, 2.86], [-0.74, 3.81, 5.77], [-0.67, 3.85, 8.55], [-0.69, 3.81, 11.51], [-0.74, 3.81, 14.28], [-0.74, 3.81, 17.18], [-0.73, 3.81, 20.08], [-2.2, 6.35, 2.86], [-2.2, 6.35, 5.76], [-2.2, 6.46, 8.6], [-2.2, 6.42, 11.47], [-2.21, 6.34, 14.29], [-2.2, 6.35, 17.18], [-2.2, 6.36, 20.08], [3.67, 1.27, 2.85], [3.67, 1.27, 5.73], [3.67, 1.28, 8.63], [3.68, 1.28, 11.42], [3.68, 1.27, 14.31], [3.67, 1.27, 17.19], [3.67, 1.27, 20.08], [2.2, 3.82, 2.85], [2.2, 3.82, 5.73], [2.19, 3.82, 8.63], [2.2, 3.83, 11.44], [2.2, 3.82, 14.3], [2.2, 3.81, 17.19], [2.2, 3.81, 20.08], [0.73, 6.36, 2.85], [0.74, 6.36, 5.74], [0.72, 6.35, 8.63], [0.74, 6.35, 11.44], [0.73, 6.35, 14.3], [0.73, 6.36, 17.18], [0.73, 6.36, 20.08], [6.61, 1.27, 2.86], [6.61, 1.28, 5.75], [6.52, 1.24, 8.61], [6.56, 1.24, 11.46], [6.61, 1.27, 14.28], [6.61, 1.27, 17.18], [6.61, 1.27, 20.08], [5.14, 3.82, 2.86], [5.14, 3.82, 5.76], [5.05, 3.76, 8.6], [5.08, 3.78, 11.47], [5.14, 3.81, 14.28], [5.14, 3.81, 17.18], [5.14, 3.81, 20.08], [3.67, 6.36, 2.85], [3.67, 6.36, 5.74], [3.69, 6.37, 8.67], [3.67, 6.36, 11.44], [3.68, 6.36, 14.29], [3.67, 6.36, 17.18], [3.67, 6.36, 20.08], [-0.74, 2.12, 4.31], [-0.73, 2.12, 7.24], [2.21, 0.42, 12.87], [2.2, 0.42, 15.74], [2.2, 0.42, 18.64], [-2.2, 4.66, 4.33], [-2.2, 4.67, 7.32], [0.74, 2.96, 12.84], [0.73, 2.96, 15.73], [0.73, 2.97, 18.63], [-3.67, 7.2, 4.3], [-3.66, 7.21, 7.2], [-3.59, 7.24, 10.09], [-0.74, 5.5, 12.81], [-0.74, 5.51, 15.73], [-0.73, 5.51, 18.63], [2.2, 2.12, 4.3], [2.2, 2.12, 7.18], [2.19, 2.12, 10.05], [5.14, 0.42, 12.86], [5.14, 0.42, 15.74], [5.14, 0.42, 18.64], [0.73, 4.66, 4.3], [0.74, 4.66, 7.18], [0.59, 4.58, 10.06], [3.67, 2.96, 12.86], [3.67, 2.96, 15.74], [3.67, 2.97, 18.64], [-0.74, 7.2, 4.3], [-0.74, 7.21, 7.19], [-0.75, 7.19, 10.05], [2.2, 5.51, 12.86], [2.2, 5.51, 15.73], [2.2, 5.51, 18.64], [5.14, 2.12, 4.3], [5.12, 2.12, 7.19], [5.14, 2.14, 10.07], [8.07, 0.43, 12.82], [8.07, 0.42, 15.73], [8.08, 0.42, 18.63], [3.67, 4.66, 4.3], [3.67, 4.66, 7.19], [3.67, 4.62, 10.06], [6.62, 2.97, 12.78], [6.61, 2.96, 15.72], [6.61, 2.97, 18.63], [2.2, 7.21, 4.3], [2.19, 7.21, 7.19], [2.17, 7.22, 10.06], [5.15, 5.5, 12.8], [5.14, 5.51, 15.72], [5.14, 5.51, 18.63], [-0.73, 2.17, 9.9]], "top_of_the_easiest_route_A": [[0.73, 1.27, 0.0], [-0.73, 3.82, 0.0], [-2.2, 6.36, 0.0], [3.67, 1.27, 0.0], [2.2, 3.82, 0.0], [0.73, 6.36, 0.0], [6.61, 1.27, 0.0], [5.14, 3.82, 0.0], [3.67, 6.36, 0.0], [-0.73, 2.12, 1.41], [2.2, 0.42, 21.53], [-2.2, 4.66, 1.41], [0.73, 2.97, 21.53], [-3.67, 7.2, 1.41], [-0.73, 5.51, 21.53], [2.2, 2.12, 1.41], [5.14, 0.42, 21.53], [0.73, 4.66, 1.41], [3.67, 2.97, 21.53], [-0.73, 7.2, 1.41], [2.2, 5.51, 21.53], [5.14, 2.12, 1.41], [8.07, 0.42, 21.53], [3.67, 4.66, 1.41], [6.61, 2.97, 21.53], [2.2, 7.2, 1.41], [5.14, 5.51, 21.53], [0.73, 1.26, 2.86], [0.73, 1.25, 5.74], [0.82, 1.22, 8.6], [0.77, 1.28, 11.46], [0.73, 1.29, 14.29], [0.73, 1.29, 17.18], [0.73, 1.28, 20.08], [-0.73, 3.81, 2.86], [-0.73, 3.8, 5.75], [-0.73, 3.7, 8.45], [-0.74, 3.85, 11.57], [-0.73, 3.83, 14.29], [-0.73, 3.83, 17.19], [-0.73, 3.82, 20.08], [-2.2, 6.35, 2.86], [-2.2, 6.34, 5.75], [-2.15, 6.38, 8.67], [-2.16, 6.37, 11.43], [-2.21, 6.38, 14.3], [-2.2, 6.37, 17.19], [-2.2, 6.36, 20.08], [3.67, 1.27, 2.86], [3.67, 1.26, 5.73], [3.67, 1.34, 8.59], [3.67, 1.4, 11.47], [3.67, 1.29, 14.32], [3.67, 1.28, 17.19], [3.67, 1.28, 20.08], [2.2, 3.81, 2.86], [2.2, 3.81, 5.75], [2.26, 3.77, 8.58], [2.24, 3.83, 11.47], [2.19, 3.85, 14.3], [2.2, 3.83, 17.19], [2.2, 3.82, 20.08], [0.73, 6.35, 2.86], [0.73, 6.34, 5.76], [0.65, 6.37, 8.68], [0.7, 6.39, 11.45], [0.74, 6.38, 14.3], [0.74, 6.37, 17.19], [0.73, 6.36, 20.08], [6.61, 1.26, 2.86], [6.61, 1.25, 5.74], [6.52, 1.23, 8.6], [6.57, 1.28, 11.47], [6.61, 1.29, 14.29], [6.61, 1.29, 17.19], [6.61, 1.28, 20.08], [5.14, 3.81, 2.86], [5.14, 3.81, 5.74], [5.08, 3.77, 8.58], [5.1, 3.84, 11.47], [5.15, 3.85, 14.3], [5.14, 3.83, 17.19], [5.14, 3.82, 20.08], [3.67, 6.35, 2.86], [3.67, 6.35, 5.75], [3.66, 6.36, 8.7], [3.67, 6.39, 11.45], [3.67, 6.38, 14.29], [3.67, 6.37, 17.18], [3.67, 6.36, 20.08], [-0.73, 2.11, 4.3], [-0.73, 2.07, 7.19], [2.21, 0.45, 12.86], [2.2, 0.44, 15.74], [2.2, 0.43, 18.64], [-2.2, 4.65, 4.31], [-2.22, 4.64, 7.23], [0.74, 3.0, 12.82], [0.73, 2.99, 15.73], [0.73, 2.98, 18.64], [-3.67, 7.19, 4.3], [-3.65, 7.19, 7.21], [-3.61, 7.25, 10.09], [-0.73, 5.54, 12.86], [-0.73, 5.53, 15.74], [-0.73, 5.52, 18.64], [2.2, 2.11, 4.3], [2.21, 2.11, 7.18], [2.17, 2.2, 10.06], [5.13, 0.45, 12.86], [5.14, 0.44, 15.74], [5.14, 0.43, 18.64], [0.73, 4.65, 4.31], [0.75, 4.64, 7.25], [-0.89, 4.93, 9.94], [3.67, 3.01, 12.88], [3.67, 2.99, 15.74], [3.67, 2.98, 18.64], [-0.73, 7.19, 4.3], [-0.74, 7.2, 7.2], [-0.72, 7.45, 10.07], [2.19, 5.53, 12.82], [2.2, 5.53, 15.73], [2.2, 5.52, 18.64], [5.14, 2.11, 4.3], [5.13, 2.11, 7.18], [5.18, 2.2, 10.06], [8.08, 0.46, 12.83], [8.08, 0.44, 15.73], [8.07, 0.43, 18.64], [3.67, 4.66, 4.3], [3.67, 4.64, 7.2], [3.67, 4.61, 10.09], [6.6, 3.0, 12.82], [6.61, 2.99, 15.73], [6.61, 2.98, 18.64], [2.2, 7.19, 4.31], [2.18, 7.19, 7.21], [2.13, 7.25, 10.1], [5.14, 5.53, 12.82], [5.14, 5.53, 15.73], [5.14, 5.52, 18.64], [-0.73, 2.03, 9.85]]}, "notes_on_the_results": {"doubts": ["For Cu in place of Ta, with one Ta vacancy, in the perfect crystal: the final single point at its highest point in any direction is magnetic, which lowers it by 0.07 eV in r²SCAN, and it wasn't relaxed in that state."]}, "run_times": ["search for forms and paths on the learned potential PET-MAD (143 atoms): 1,600 s on 16 vCPUs (AMD EPYC).", "force constants on the learned potential PET-MAD, from which DFT's optimiser starts, 5 runs (143 atoms): 61 to 75 s each on 8 vCPUs (AMD EPYC, Intel Xeon).", "r²SCAN relaxations of forms, paths and saddles in the DFT code, 7 runs (143 atoms): 12 to 97 s each on one H100.", "search for forms and paths on the learned potential PET-MAD, 11 runs (127 to 143 atoms): 2 to 1,073 s each on 8 vCPUs (AMD EPYC, Intel Xeon).", "r²SCAN single point, with a search for lower electronic states, in the DFT code, 6 runs (127 to 143 atoms): 56 to 88 s each on one H100.", "PBEsol stresses of the perfect crystal, for its lattice, in the DFT code (2 atoms): 7 s on 16 vCPUs (AMD EPYC).", "PBEsol single point, with a search for lower electronic states, in the DFT code, 4 runs (127 to 143 atoms): 32 to 47 s each on one H100.", "RPBE stresses of the perfect crystal, for its lattice, in the DFT code (2 atoms): 10 s on 16 vCPUs (AMD EPYC).", "RPBE single point, with a search for lower electronic states, in the DFT code, 4 runs (127 to 143 atoms): 31 to 71 s each on one H100.", "r²SCAN single point, with a search for lower electronic states, in the DFT code, 3 runs (127 to 144 atoms): 491 to 1,742 s each on 16 vCPUs (AMD EPYC, Intel Xeon).", "PBEsol single point, with a search for lower electronic states, in the DFT code, 2 runs (128 to 144 atoms): 308 to 869 s each on 16 vCPUs (AMD EPYC, Intel Xeon).", "RPBE single point, with a search for lower electronic states, in the DFT code, 2 runs (128 to 144 atoms): 261 to 375 s each on 16 vCPUs (AMD EPYC, Intel Xeon).", "r²SCAN relaxations of forms, paths and saddles in the DFT code, 9 runs (127 atoms): 346 to 2,432 s each on 8 vCPUs (Intel Xeon)."]}